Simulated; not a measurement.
{"formula": "Zr9Mo4Si", "space_group": "P6_3/mmc", "property": "Bader charges", "method": {"name": "r²SCAN, with Bader's analysis of the density", "program": "our DFT code", "known_error": "In our tests on over 100 crystals, our DFT code's and VASP's mean charges of an element differed by 0.01 e in the median, and by about 0.3 e at most, in perchlorates, where our DFT code's match a calculation with all the electrons."}, "notes": ["Sites are numbered by element in the order of the structure's list, and are given only where an element's atoms differ by 0.05 e or more.", "A Bader charge is not an oxidation state: in a salt it's usually smaller, and in an alloy it also counts how the atoms share the space.", "Our own script averages the atoms' charges, and gives any maximum of the density on a bond between two like atoms of a non-metal or metalloid to those atoms.", "Electrons between the atoms, as in an electride, count as an atom's unless the density has a maximum there."], "values": {"mean_charges_e": {"Zr": 0.85, "Mo": -1.35, "Si": -2.23}, "charges_of_unlike_sites_e": {"Zr1": 0.64, "Zr2": 0.96, "Mo1": -0.78, "Mo2": -1.54}, "mean_basin_volumes_Å3": {"Zr": 18.8, "Mo": 23.3, "Si": 26.1}}, "structure": {"cell": {"a": 8.726, "c": 8.768}, "sites": [["Zr", "6h", 0.5372, 0.0744, 0.25], ["Zr", "12k", 0.1974, 0.3948, 0.0448], ["Mo", "2a", 0, 0, 0], ["Mo", "6h", 0.8923, 0.7846, 0.25], ["Si", "2c", "1/3", "2/3", 0.25]], "relaxed_in": "r²SCAN", "starting_structure": "a guess, made by putting other elements into another crystal's structure, and relaxing or resizing it with learned potentials"}, "ground_state": {"method": "r²SCAN", "program": "our DFT code", "energy_above_hull_meV_per_atom": 44, "magnetic_order": "none"}, "run_times": {"this_property": ["Our DFT code, r²SCAN single point with Bader charges (28 atoms, 6×6×6 k-mesh): 77 s on 16 vCPUs (Intel Xeon)."]}}